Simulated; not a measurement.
{"series": "The slip by 1/3[1 1 -2 -3] on (0 1 -1 1) in AlB2-type crystals", "what_changes": "the crystal", "about": "These values are gathered from the members' own records, and the series may have further members that aren't given here. A pair of members is compared in the methods that have both. The methods disagree on it if two put it in opposite orders, each by more than any stated margin, and it's otherwise too close to tell if one is within that margin. Signs are counted likewise. A percentage is null where the mean size is within the margin. Agreement between methods doesn't show that they're right.", "quantities": [{"quantity": "the highest energy on the straight path, in mJ/m²", "methods_and_checks": ["r²SCAN relaxed a member in the DFT code, with plane waves and PAW, and any other functional is a single point on that structure, scaled to its own volume but for HSE06 and TASK. The energy of slip hasn't been checked against measurements."], "members": [{"member": "TiB2", "r2SCAN": 4548.0, "PBEsol": 4441.0, "RPBE": 4183.0, "LDA": 4609.0}, {"member": "ZrB2", "r2SCAN": 4387.0, "PBEsol": 4474.0, "RPBE": 4107.0, "LDA": 4625.0}, {"member": "HfB2", "r2SCAN": 4393.0, "PBEsol": 4459.0, "RPBE": 4040.0, "LDA": 4650.0}], "agreement": {"margin": 5.0, "all methods": {"on_each_member's_sign": {"agree": 3, "disagree": 0}, "on_each_pair's_order": {"agree": 0, "disagree": 3}}, "PBEsol against r2SCAN": {"on_each_member's_sign": {"agree": 3, "disagree": 0}, "on_each_pair's_order": {"agree": 0, "disagree": 3}, "mean_difference": 15.3, "mean_absolute_difference_as_percent_of_the_mean_size": 2.0, "mean_absolute_difference_in_changes_between_members_as_percent_of_their_mean_size": 120.5}, "RPBE against r2SCAN": {"on_each_member's_sign": {"agree": 3, "disagree": 0}, "on_each_pair's_order": {"agree": 2, "disagree": 1}, "mean_difference": -333.0, "mean_absolute_difference_as_percent_of_the_mean_size": 7.5, "mean_absolute_difference_in_changes_between_members_as_percent_of_their_mean_size": 52.8}, "LDA against r2SCAN": {"on_each_member's_sign": {"agree": 3, "disagree": 0}, "on_each_pair's_order": {"agree": 1, "disagree": 2}, "mean_difference": 185.0, "mean_absolute_difference_as_percent_of_the_mean_size": 4.2, "mean_absolute_difference_in_changes_between_members_as_percent_of_their_mean_size": 121.7}}}]}